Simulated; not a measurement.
{"formula": "PdPt2Be3", "space_group": "P-3m1", "property": "plasma frequency and Fermi velocity", "method": {"name": "r²SCAN", "program": "The DFT code and BoltzTraP2 26.3.1", "known_error": "In our tests on 28 metals, its plasma frequencies missed the measured ones by 13% in the median and were mostly too high, most of all in the magnets Fe and FeSn, at 1.7 and 2.6 times the measured."}, "notes": ["BoltzTraP2 interpolated the bands from 394 irreducible k-points. The sums over the Fermi surface are at 300 K, without spin–orbit coupling. The plasma frequency is Drude's, unscreened. All electrons are taken to have one mean free path λ, which isn't calculated. Correlations that make electrons heavier are left out."], "structure": {"cell": {"a": 3.992, "c": 4.897}, "sites": [["Pd", "1a", 0, 0, 0], ["Pt", "2d", "1/3", "2/3", 0.3324], ["Be", "1b", 0, 0, 0.5], ["Be", "2d", "1/3", "2/3", 0.831]], "relaxed_in": "r²SCAN", "starting_structure": "a guess, made by putting other elements into another crystal's structure, and relaxing or resizing it with learned potentials"}, "values": {"plasma_frequency_eV": 6.72, "rms_fermi_velocity_1e5_m_per_s": 6.94, "resistivity_times_mean_free_path_1e-16_ohm_m2": 9.67, "lowest_plasma_frequency_eV": 6.69, "highest_plasma_frequency_eV": 6.73, "resistivity_times_mean_free_path_along_best_axis_1e-16_ohm_m2": 9.39, "resistivity_times_mean_free_path_along_worst_axis_1e-16_ohm_m2": 10.3}, "ground_state": {"method": "r²SCAN", "program": "dft", "energy_above_hull_meV_per_atom": 2, "magnetic_order": "none"}, "notes_on_the_results": {"notes": ["The plasma frequency is 6.73 eV in the ab plane and 6.69 along c, with a root mean square of 6.72. On their own k-mesh, these sums have 0.40 states per eV and atom at the Fermi level.", "The resistivity times λ is 9.39 × 10⁻¹⁶ Ω m² in the ab plane and 10.3 along c, with a harmonic mean of 9.67."]}, "run_times": {"this_property": ["r²SCAN single point with band energies, 3 runs (6 atoms, 800 k-points): from 18 s (bands at 394 k-points) to 20 s (bands at 131 k-points) on 4 vCPUs (Intel Xeon), summing to 57 s.", "BoltzTraP2, band interpolation and Boltzmann transport, 2 runs (6 atoms, 3 bands): 8 s (131 irreducible k-points) and 14 s (394 irreducible k-points) on 4 vCPUs (Intel Xeon).", "Together these used 5.3 vCPU-minutes."]}}